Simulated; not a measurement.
{"formula": "Ca4Pd5As5", "space_group": "Cmcm", "property": "plasma frequency and Fermi velocity", "method": {"name": "r²SCAN", "program": "The DFT code and BoltzTraP2 26.3.1", "known_error": "In our tests on 28 metals, its plasma frequencies missed the measured ones by 13% in the median and were mostly too high, most of all in the magnets Fe and FeSn, at 1.7 and 2.6 times the measured."}, "notes": ["BoltzTraP2 interpolated the bands from 1347 irreducible k-points. The sums over the Fermi surface are at 300 K, without spin–orbit coupling. The plasma frequency is Drude's, unscreened. All electrons are taken to have one mean free path λ, which isn't calculated. Correlations that make electrons heavier are left out."], "structure": {"cell": {"a": 4.259, "b": 32.435, "c": 8.264}, "sites": [["Ca", "8f", 0, 0.1939, 0.0042], ["Ca", "8f", 0, 0.421, 0.5027], ["Pd", "4a", 0, 0, 0], ["Pd", "4c", 0, 0.12, 0.25], ["Pd", "4c", 0, 0.4999, 0.25], ["Pd", "4c", 0, 0.7336, 0.25], ["Pd", "4c", 0, 0.8792, 0.25], ["As", "4c", 0, 0.0455, 0.25], ["As", "4c", 0, 0.2687, 0.25], ["As", "4c", 0, 0.3449, 0.25], ["As", "4c", 0, 0.6572, 0.25], ["As", "4c", 0, 0.954, 0.25]], "relaxed_in": "r²SCAN", "starting_structure": "a guess, made by putting other elements into another crystal's structure, and relaxing or resizing it with learned potentials"}, "values": {"plasma_frequency_eV": 2.91, "rms_fermi_velocity_1e5_m_per_s": 4.34, "resistivity_times_mean_free_path_1e-16_ohm_m2": 27.3, "lowest_plasma_frequency_eV": 2.22, "highest_plasma_frequency_eV": 3.79, "resistivity_times_mean_free_path_along_best_axis_1e-16_ohm_m2": 16.5, "resistivity_times_mean_free_path_along_worst_axis_1e-16_ohm_m2": 42.2}, "ground_state": {"method": "r²SCAN", "program": "dft", "energy_above_hull_meV_per_atom": 3, "magnetic_order": "none"}, "notes_on_the_results": {"notes": ["The plasma frequency is 3.79 eV along a, 2.45 along b and 2.22 along c, with a root mean square of 2.91. On their own k-mesh, these sums have 0.35 states per eV and atom at the Fermi level.", "The resistivity times λ is 16.5 × 10⁻¹⁶ Ω m² along a, 39.4 along c and 42.2 along b, with a harmonic mean of 27.3."]}, "run_times": {"this_property": ["r²SCAN single point with band energies, 11 runs (28 atoms, 80 k-points): from 46 s (bands at 40 k-points) to 5.6 min (bands at 320 k-points) on 16 vCPUs, summing to 25 min.", "BoltzTraP2, band interpolation and Boltzmann transport, 5 runs (28 atoms): from 3 s (10 bands, 40 irreducible k-points) to 12 s (11 bands, 1,347 irreducible k-points) on 4 vCPUs (AMD EPYC), summing to 29 s.", "Together these used 6.7 vCPU-hours."]}}